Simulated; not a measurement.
{"material": "Fm-3m LaN(100) on P2₁/c La₂SiO₅(10-1)", "family": "junctions of semiconductors and insulators", "design": {"substrate": "La2SiO5", "film": "LaN", "fit": 1}, "method": "One abrupt interface between two stoichiometric slabs in vacuum, at 0 K, with the film strained to the substrate. Indices are on the axes of each space group's standard setting. Each crystal was relaxed beforehand in r²SCAN+rVV10 in VASP. The learned potential PET-MAD ranked its faces and endings, and with D3 chose the arrangement, and but for magnetic metals and some other magnets set the film's thinning and inner displacements and each slab's far face, which DFT holds as they are. r²SCAN+rVV10 in our DFT code (PAW, 480 eV, dipole correction) relaxed up to 6 Å on each side of the interface, and the same atoms of each slab alone, for up to three pairs of endings. The values are those of the pair with the highest work of separation less the cost of its two cuts, which is the potential's less what the bare slabs gain in DFT. Band edges are those of the unstrained bulk crystals in HSE06, plus any spin–orbit shift from r²SCAN in VASP, lined up by the atoms' potentials in each slab's middle, and followed to the interface along any field there.", "check_against_measurements": {"summary": "The valence offsets were compared with published measurements on 103 pairs, whatever face was measured, and the conduction offsets on 40, many of them derived from measured gaps. They were 0.91 and 0.93 eV off (root mean square). Half of the valence offsets were within 0.38 eV, but 19 missed by over 1 eV, and the worst by 3.9 eV. Sorted afterwards, those with a face that is said to be made neutral by a partly filled plane, or with a warning of a field, did no better than predicting no change, and those with a gap of over 6 eV were about 1.2 eV off. The work and the dipole are unchecked. About a fifth of the library was added after this comparison: most of its magnets, ordered alloys and semimetals, every crystal of over 24 atoms, and those with Pr, Nd or a noble gas.", "properties": {"valence offset": {"bar": "missed, with a mean error in a change of 0.92 eV, against a bar of 0.35 and 1.76 for predicting no change", "least_change_taken_as_resolved": "0.95 eV"}, "conduction offset": {"bar": "missed, with a mean error in a change of 0.70 eV, against a bar of 0.35 and 1.42 for predicting no change", "least_change_taken_as_resolved": "0.95 eV"}}}, "known_limit": "Our DFT code often warns that a k-mesh, which is shifted off Γ, lacks the crystal's symmetry. For 107 bulk crystals with that warning, the HSE06 gaps were within 0.1 eV of VASP's. Its effect on the slabs is untested.", "warnings": ["Only those faces of La₂SiO₅ that have small cells were tried, so it may have one of lower energy.", "Nothing tests how far the two crystals would react in time, or whether this interface could be grown. Other faces, endings or oxygen contents can give very different values."], "caution": "Some of these results are doubtful; see the notes after them.", "substrate": {"formula": "La2SiO5", "space_group": "P2_1/c", "lattice_lengths_A": [9.279, 7.502, 7.012], "face": "(10-1)", "cells_in_the_ending": 1, "outer_planes_before_relaxing": "O₂, O₃ at 0.4 Å, La₂Si at 1.0 Å, La₂Si at 1.3 Å", "on_the_relaxed_bare_face": "each element's outermost atom lies at a depth of 0.0 Å for O, 0.9 Å for La and 1.0 Å for Si", "hse06_gap_eV": 6.24, "r2scan_rvv10_gap_without_spin_orbit_coupling_eV": 5.07, "spin_orbit_coupling_included": true, "bare_ionisation_energy_eV": 6.97, "bare_electron_affinity_eV": 0.72}, "film": {"formula": "LaN", "space_group": "Fm-3m", "lattice_lengths_A": [5.29, 5.29, 5.29], "face": "(100)", "cells_in_the_ending": 1, "outer_planes_before_relaxing": "LaN, LaN at 2.6 Å", "on_the_relaxed_bare_face": "each element's outermost atom lies at a depth of 0.0 Å for La and 0.1 Å for N", "note": "The lattice lengths are the unstrained crystal's, and the bare levels the strained film's.", "hse06_gap_eV": 0.64, "r2scan_rvv10_gap_without_spin_orbit_coupling_eV": 0.13, "spin_orbit_coupling_included": true, "bare_ionisation_energy_eV": 3.52, "bare_electron_affinity_eV": 2.88}, "fit": "10 cells of LaN(100) on 2 of La₂SiO₅(10-1), with [011] along [010], in 145.3 Å² and 372 atoms; the film is strained by +3.5% and +0.3% in the plane and −0.9% along its normal", "values": {"valence_offset_eV": 3.13, "conduction_offset_eV": -2.47, "work_of_separation_J_per_m2": 0.77, "shortest_distance_across_A": 2.43, "interface_dipole_eV": -0.31, "alignment": "straddling (type I), with the lower conduction edge in LaN and the higher valence edge in LaN"}, "standard_errors": {}, "definitions": {"valence_offset_eV": "The film's valence edge less the substrate's.", "conduction_offset_eV": "The film's conduction edge less the substrate's.", "work_of_separation_J_per_m2": "The energy to part the interface into two relaxed slabs, with the film still strained.", "shortest_distance_across_A": "The shortest distance between an atom of the substrate and one of the film.", "interface_dipole_eV": "How far joining raises the film's levels against the substrate's, from where a common vacuum level puts them."}, "search": ["the learned potential PET-MAD, with D3's dispersion, relaxed 32 placings, and has a work of separation of 0.96 J/m² for this one", "La₂SiO₅ ends, before relaxing and in one cell of its face, in O₂, O₃ at 0.4 Å, La₂Si at 1.0 Å, La₂Si at 1.3 Å", "LaN ends, before relaxing and in one cell of its face, in LaN, LaN at 2.6 Å"], "other_endings": [], "bonding": "shortest distance across 2.43 Å (N–La, the film's atom first); contacts within 1.17 times their covalent radii and 0.7 Å of both atoms' shortest: N–La 2.1 per nm² at 2.43–2.89 Å, La–O 7.6 per nm² at 2.50–2.90 Å, La–Si 0.7 per nm² at 3.22 Å, La–La 0.7 per nm² at 3.37 Å", "structure": {"cell_A": [[7.502, 0.0, 0.0], [0.0, 19.363, 0.0], [0.0, 0.0, 56.0]], "symbols": "O O O O O La La Si Si La La O O O O O O O O O O La La Si Si La La O O O O O O O O O O La La Si Si La La O O O O O O O O O O La La Si Si La La O O O O O O O O O O La La Si Si La La O O O O O O O O O O La La Si Si La La O O O O O O O O O O La La Si Si La La O O O O O O O O O O La La Si Si La La O O O O O O O O O O La La Si Si La La O O O O O O O O O O La La Si Si La La O O O O O O O O O O La La Si Si La La O O O O O O O O O O La La Si Si La La O O O O O La N La N La N La N La N La N La N La N La N La N La N La N La N La N La N La N La N La N La N La N La N La N La N La N La N La N La N La N La N La N La N La N La N La N La N La N La N La N La N La N La N La N La N La N La N La N La N La N La N La N La N La N La N La N La N La N La N La N La N La N La N La N La N La N La N La N La N La N La N La N La N La N La N La N La N La N La N La N La N La N La N La N La N La N La N La N La N La N La N La N", "substrate_atoms": 192, "positions_from_the_learned_potential_A": [[0.63, 5.78, 7.62], [3.93, 2.33, 7.89], [2.77, 9.48, 8.04], [5.67, 4.46, 8.17], [6.58, 9.47, 8.27], [2.7, 4.43, 8.46], [0.91, 8.07, 8.54], [6.99, 5.23, 8.66], [3.11, 1.22, 8.75], [4.74, 8.19, 8.95], [6.19, 2.09, 8.93], [2.89, 6.65, 9.24], [1.83, 2.0, 9.35], [6.57, 6.59, 9.51], [0.35, 4.16, 9.56], [4.26, 0.77, 9.87], [3.22, 4.27, 10.74], [7.19, 0.87, 11.04], [0.99, 8.15, 11.04], [5.61, 2.99, 11.2], [4.7, 7.98, 11.29], [1.1, 2.95, 11.55], [2.81, 6.58, 11.68], [4.33, 3.73, 11.83], [0.56, 9.49, 11.9], [6.57, 6.62, 12.04], [4.9, 0.58, 12.17], [0.97, 5.25, 12.45], [1.84, 0.55, 12.53], [4.74, 5.08, 12.66], [3.47, 2.67, 12.73], [6.97, 8.92, 12.99], [0.53, 2.81, 13.93], [4.03, 9.06, 14.19], [2.76, 6.65, 14.26], [5.65, 1.49, 14.39], [6.55, 6.49, 14.47], [2.6, 1.5, 14.76], [0.94, 5.1, 14.88], [6.92, 2.26, 15.01], [3.17, 8.0, 15.1], [4.69, 5.16, 15.23], [6.35, 8.77, 15.34], [2.8, 3.77, 15.63], [1.89, 8.77, 15.71], [6.51, 3.61, 15.85], [0.28, 1.21, 15.92], [4.28, 7.45, 16.18], [3.22, 1.35, 17.11], [7.22, 7.59, 17.37], [0.99, 5.19, 17.44], [5.61, 0.03, 17.58], [4.7, 5.03, 17.66], [1.15, 0.03, 17.95], [2.82, 3.64, 18.06], [4.34, 0.79, 18.19], [0.58, 6.54, 18.28], [6.57, 3.7, 18.41], [4.91, 7.3, 18.53], [0.95, 2.31, 18.81], [1.86, 7.31, 18.9], [4.74, 2.14, 19.03], [3.47, 9.42, 19.1], [6.97, 5.98, 19.36], [0.53, 9.56, 20.3], [4.0, 6.1, 20.67], [2.82, 3.69, 20.67], [5.7, 8.18, 20.79], [6.5, 3.56, 20.74], [2.62, 8.19, 21.13], [0.95, 2.23, 21.29], [6.96, 8.97, 21.4], [3.17, 5.0, 21.59], [4.73, 2.23, 21.63], [6.36, 5.75, 21.72], [2.85, 0.79, 22.06], [1.85, 5.72, 22.19], [6.54, 0.65, 22.3], [0.38, 7.95, 22.29], [4.34, 4.46, 22.62], [3.31, 7.94, 23.46], [6.86, 3.46, 23.4], [1.97, 2.94, 23.53], [5.86, 6.75, 23.96], [4.52, 1.85, 25.06], [1.29, 6.87, 24.42], [2.56, 0.63, 24.49], [4.49, 7.41, 24.53], [0.67, 3.33, 24.4], [6.38, 0.14, 25.11], [5.19, 4.09, 25.04], [0.89, 9.11, 25.17], [0.59, 4.72, 25.26], [4.71, 8.86, 25.3], [3.71, 6.23, 25.35], [0.46, 1.97, 25.32], [0.63, 15.47, 7.62], [3.93, 12.01, 7.89], [2.77, 19.16, 8.04], [5.67, 14.14, 8.17], [6.58, 19.15, 8.27], [2.7, 14.11, 8.46], [0.91, 17.75, 8.54], [6.99, 14.91, 8.66], [3.11, 10.9, 8.75], [4.74, 17.87, 8.95], [6.19, 11.77, 8.93], [2.89, 16.33, 9.24], [1.83, 11.68, 9.35], [6.57, 16.27, 9.51], [0.35, 13.84, 9.56], [4.26, 10.45, 9.87], [3.22, 13.95, 10.74], [7.19, 10.56, 11.04], [0.99, 17.84, 11.04], [5.61, 12.68, 11.2], [4.7, 17.66, 11.29], [1.1, 12.64, 11.55], [2.81, 16.26, 11.68], [4.33, 13.41, 11.83], [0.56, 19.17, 11.9], [6.57, 16.3, 12.04], [4.9, 10.26, 12.17], [0.97, 14.93, 12.45], [1.84, 10.23, 12.53], [4.74, 14.76, 12.66], [3.47, 12.35, 12.73], [6.97, 18.6, 12.99], [0.53, 12.5, 13.93], [4.03, 18.74, 14.19], [2.76, 16.34, 14.26], [5.65, 11.17, 14.39], [6.55, 16.17, 14.47], [2.6, 11.18, 14.76], [0.94, 14.78, 14.88], [6.92, 11.94, 15.01], [3.17, 17.69, 15.1], [4.69, 14.84, 15.23], [6.35, 18.45, 15.34], [2.8, 13.45, 15.63], [1.89, 18.45, 15.71], [6.51, 13.29, 15.85], [0.28, 10.89, 15.92], [4.28, 17.13, 16.18], [3.22, 11.03, 17.11], [7.22, 17.27, 17.37], [0.99, 14.87, 17.44], [5.61, 9.71, 17.58], [4.7, 14.71, 17.66], [1.15, 9.71, 17.95], [2.82, 13.32, 18.06], [4.34, 10.48, 18.19], [0.58, 16.22, 18.28], [6.57, 13.38, 18.41], [4.91, 16.98, 18.53], [0.95, 11.99, 18.81], [1.86, 16.99, 18.9], [4.74, 11.83, 19.03], [3.47, 19.1, 19.1], [6.97, 15.67, 19.36], [0.53, 19.24, 20.3], [4.05, 15.77, 20.52], [2.84, 13.33, 20.64], [5.68, 17.93, 20.79], [6.56, 13.22, 20.85], [2.59, 17.95, 21.07], [0.95, 11.82, 21.19], [6.95, 18.69, 21.41], [3.2, 14.72, 21.43], [4.71, 11.89, 21.6], [6.4, 15.55, 21.65], [2.84, 10.46, 22.03], [1.87, 15.41, 21.99], [6.49, 10.3, 22.24], [0.34, 17.6, 22.25], [4.32, 14.24, 22.55], [3.18, 17.64, 23.33], [7.26, 14.3, 23.64], [0.94, 11.83, 23.67], [5.71, 16.61, 23.92], [4.64, 11.82, 24.09], [1.31, 16.22, 24.25], [2.77, 10.35, 24.39], [4.28, 17.15, 24.4], [0.59, 13.17, 24.49], [6.46, 10.45, 24.81], [5.05, 14.11, 24.83], [0.87, 18.24, 25.23], [1.83, 13.83, 25.23], [4.33, 18.37, 25.46], [3.57, 15.93, 25.21], [6.96, 12.69, 25.57], [0.4, 9.48, 48.38], [2.24, 7.22, 48.29], [2.28, 7.49, 45.88], [0.38, 9.41, 45.94], [0.39, 9.4, 43.32], [2.27, 7.47, 43.32], [2.27, 7.47, 40.7], [0.39, 9.4, 40.7], [0.39, 9.4, 38.08], [2.27, 7.47, 38.08], [2.27, 7.47, 35.46], [0.39, 9.4, 35.46], [0.39, 9.4, 32.84], [2.27, 7.47, 32.84], [2.24, 7.46, 30.34], [0.42, 9.43, 30.3], [0.47, 9.21, 27.74], [2.0, 7.32, 27.9], [0.4, 5.61, 48.38], [2.24, 3.35, 48.29], [2.28, 3.62, 45.88], [0.38, 5.53, 45.94], [0.39, 5.53, 43.32], [2.27, 3.59, 43.32], [2.27, 3.59, 40.7], [0.39, 5.53, 40.7], [0.39, 5.53, 38.08], [2.27, 3.59, 38.08], [2.27, 3.59, 35.46], [0.39, 5.53, 35.46], [0.39, 5.53, 32.84], [2.27, 3.59, 32.84], [2.23, 3.63, 30.35], [0.31, 5.43, 30.31], [0.23, 5.55, 27.76], [2.46, 3.56, 27.96], [0.4, 1.74, 48.38], [2.24, 18.84, 48.29], [2.28, 19.11, 45.88], [0.38, 1.66, 45.94], [0.39, 1.66, 43.32], [2.27, 19.08, 43.32], [2.27, 19.08, 40.7], [0.39, 1.66, 40.7], [0.39, 1.66, 38.08], [2.27, 19.08, 38.08], [2.27, 19.08, 35.46], [0.39, 1.66, 35.46], [0.39, 1.66, 32.84], [2.27, 19.08, 32.84], [2.37, 19.09, 30.29], [0.31, 1.75, 30.33], [0.55, 1.84, 27.81], [2.23, 0.04, 27.91], [0.4, 17.23, 48.38], [2.24, 14.97, 48.29], [2.28, 15.23, 45.88], [0.38, 17.15, 45.94], [0.39, 17.15, 43.32], [2.27, 15.21, 43.32], [2.27, 15.21, 40.7], [0.39, 17.15, 40.7], [0.39, 17.15, 38.08], [2.27, 15.21, 38.08], [2.27, 15.21, 35.46], [0.39, 17.15, 35.46], [0.39, 17.15, 32.84], [2.27, 15.21, 32.84], [2.26, 15.23, 30.28], [0.35, 17.25, 30.27], [0.58, 17.52, 27.7], [2.02, 15.52, 27.91], [0.4, 13.36, 48.38], [2.24, 11.09, 48.29], [2.28, 11.36, 45.88], [0.38, 13.28, 45.94], [0.39, 13.28, 43.32], [2.27, 11.34, 43.32], [2.27, 11.34, 40.7], [0.39, 13.28, 40.7], [0.39, 13.28, 38.08], [2.27, 11.34, 38.08], [2.27, 11.34, 35.46], [0.39, 13.28, 35.46], [0.39, 13.28, 32.84], [2.27, 11.34, 32.84], [2.25, 11.26, 30.26], [0.36, 13.34, 30.17], [0.46, 13.56, 27.67], [2.44, 11.13, 27.8], [4.15, 9.48, 48.38], [5.99, 7.22, 48.29], [6.03, 7.49, 45.88], [4.13, 9.41, 45.94], [4.14, 9.4, 43.32], [6.02, 7.47, 43.32], [6.02, 7.47, 40.7], [4.14, 9.4, 40.7], [4.14, 9.4, 38.08], [6.02, 7.47, 38.08], [6.02, 7.47, 35.46], [4.14, 9.4, 35.46], [4.14, 9.4, 32.84], [6.02, 7.47, 32.84], [5.98, 7.43, 30.33], [4.12, 9.35, 30.32], [4.2, 9.28, 27.79], [6.14, 7.4, 27.95], [4.15, 5.61, 48.38], [5.99, 3.35, 48.29], [6.03, 3.62, 45.88], [4.13, 5.53, 45.94], [4.14, 5.53, 43.32], [6.02, 3.59, 43.32], [6.02, 3.59, 40.7], [4.14, 5.53, 40.7], [4.14, 5.53, 38.08], [6.02, 3.59, 38.08], [6.02, 3.59, 35.46], [4.14, 5.53, 35.46], [4.14, 5.53, 32.84], [6.02, 3.59, 32.84], [5.99, 3.6, 30.33], [4.09, 5.58, 30.34], [3.93, 5.57, 27.82], [5.74, 3.84, 27.47], [4.15, 1.74, 48.38], [5.99, 18.84, 48.29], [6.03, 19.11, 45.88], [4.13, 1.66, 45.94], [4.14, 1.66, 43.32], [6.02, 19.08, 43.32], [6.02, 19.08, 40.7], [4.14, 1.66, 40.7], [4.14, 1.66, 38.08], [6.02, 19.08, 38.08], [6.02, 19.08, 35.46], [4.14, 1.66, 35.46], [4.14, 1.66, 32.84], [6.02, 19.08, 32.84], [6.07, 19.13, 30.24], [4.21, 1.64, 30.3], [4.15, 1.77, 27.74], [6.33, 19.36, 27.58], [4.15, 17.23, 48.38], [5.99, 14.97, 48.29], [6.03, 15.23, 45.88], [4.13, 17.15, 45.94], [4.14, 17.15, 43.32], [6.02, 15.21, 43.32], [6.02, 15.21, 40.7], [4.14, 17.15, 40.7], [4.14, 17.15, 38.08], [6.02, 15.21, 38.08], [6.02, 15.21, 35.46], [4.14, 17.15, 35.46], [4.14, 17.15, 32.84], [6.02, 15.21, 32.84], [6.03, 15.23, 30.22], [4.17, 17.1, 30.17], [4.1, 16.86, 27.61], [5.75, 14.95, 27.58], [4.15, 13.36, 48.38], [5.99, 11.09, 48.29], [6.03, 11.36, 45.88], [4.13, 13.28, 45.94], [4.14, 13.28, 43.32], [6.02, 11.34, 43.32], [6.02, 11.34, 40.7], [4.14, 13.28, 40.7], [4.14, 13.28, 38.08], [6.02, 11.34, 38.08], [6.02, 11.34, 35.46], [4.14, 13.28, 35.46], [4.14, 13.28, 32.84], [6.02, 11.34, 32.84], [6.09, 11.28, 30.26], [4.15, 13.22, 30.2], [4.17, 12.93, 27.85], [5.83, 11.04, 27.79]], "relaxed_positions_A": [[0.63, 5.78, 7.62], [3.93, 2.33, 7.89], [2.77, 9.48, 8.04], [5.67, 4.46, 8.17], [6.58, 9.47, 8.27], [2.7, 4.43, 8.46], [0.91, 8.07, 8.54], [6.99, 5.23, 8.66], [3.11, 1.22, 8.75], [4.74, 8.19, 8.95], [6.19, 2.09, 8.93], [2.89, 6.65, 9.24], [1.83, 2.0, 9.35], [6.57, 6.59, 9.51], [0.35, 4.16, 9.56], [4.26, 0.77, 9.87], [3.22, 4.27, 10.74], [7.19, 0.87, 11.04], [0.99, 8.15, 11.04], [5.61, 2.99, 11.2], [4.7, 7.98, 11.29], [1.1, 2.95, 11.55], [2.81, 6.58, 11.68], [4.33, 3.73, 11.83], [0.56, 9.49, 11.9], [6.57, 6.62, 12.04], [4.9, 0.58, 12.17], [0.97, 5.25, 12.45], [1.84, 0.55, 12.53], [4.74, 5.08, 12.66], [3.47, 2.67, 12.73], [6.97, 8.92, 12.99], [0.53, 2.81, 13.93], [4.03, 9.06, 14.19], [2.76, 6.65, 14.26], [5.65, 1.49, 14.39], [6.55, 6.49, 14.47], [2.6, 1.5, 14.76], [0.94, 5.1, 14.88], [6.92, 2.26, 15.01], [3.17, 8.0, 15.1], [4.69, 5.16, 15.23], [6.35, 8.77, 15.34], [2.8, 3.77, 15.63], [1.89, 8.77, 15.71], [6.51, 3.61, 15.85], [0.28, 1.21, 15.92], [4.28, 7.45, 16.18], [3.22, 1.35, 17.11], [7.22, 7.59, 17.37], [0.99, 5.19, 17.44], [5.61, 0.03, 17.58], [4.7, 5.03, 17.66], [1.15, 0.03, 17.95], [2.82, 3.64, 18.06], [4.34, 0.79, 18.19], [0.58, 6.54, 18.28], [6.57, 3.7, 18.41], [4.91, 7.3, 18.53], [0.95, 2.31, 18.81], [1.86, 7.31, 18.9], [4.74, 2.14, 19.03], [3.47, 9.42, 19.1], [6.97, 5.98, 19.36], [0.53, 9.56, 20.3], [3.99, 6.12, 20.66], [2.8, 3.7, 20.65], [5.69, 8.17, 20.79], [6.5, 3.56, 20.74], [2.62, 8.19, 21.13], [0.94, 2.24, 21.3], [6.95, 8.97, 21.39], [3.16, 5.02, 21.57], [4.72, 2.24, 21.67], [6.35, 5.75, 21.72], [2.85, 0.79, 22.05], [1.84, 5.73, 22.19], [6.55, 0.66, 22.31], [0.37, 7.96, 22.29], [4.33, 4.48, 22.6], [3.33, 7.95, 23.45], [6.89, 3.52, 23.4], [1.98, 2.93, 23.51], [5.87, 6.74, 23.97], [4.54, 1.83, 24.92], [1.29, 6.86, 24.39], [2.56, 0.62, 24.47], [4.5, 7.41, 24.52], [0.69, 3.35, 24.39], [6.37, 0.16, 25.11], [5.18, 4.1, 25.04], [0.91, 9.1, 25.17], [0.67, 4.73, 25.28], [4.74, 8.86, 25.3], [3.69, 6.26, 25.36], [0.47, 1.99, 25.32], [0.63, 15.47, 7.62], [3.93, 12.01, 7.89], [2.77, 19.16, 8.04], [5.67, 14.14, 8.17], [6.58, 19.15, 8.27], [2.7, 14.11, 8.46], [0.91, 17.75, 8.54], [6.99, 14.91, 8.66], [3.11, 10.9, 8.75], [4.74, 17.87, 8.95], [6.19, 11.77, 8.93], [2.89, 16.33, 9.24], [1.83, 11.68, 9.35], [6.57, 16.27, 9.51], [0.35, 13.84, 9.56], [4.26, 10.45, 9.87], [3.22, 13.95, 10.74], [7.19, 10.56, 11.04], [0.99, 17.84, 11.04], [5.61, 12.68, 11.2], [4.7, 17.66, 11.29], [1.1, 12.64, 11.55], [2.81, 16.26, 11.68], [4.33, 13.41, 11.83], [0.56, 19.17, 11.9], [6.57, 16.3, 12.04], [4.9, 10.26, 12.17], [0.97, 14.93, 12.45], [1.84, 10.23, 12.53], [4.74, 14.76, 12.66], [3.47, 12.35, 12.73], [6.97, 18.6, 12.99], [0.53, 12.5, 13.93], [4.03, 18.74, 14.19], [2.76, 16.34, 14.26], [5.65, 11.17, 14.39], [6.55, 16.17, 14.47], [2.6, 11.18, 14.76], [0.94, 14.78, 14.88], [6.92, 11.94, 15.01], [3.17, 17.69, 15.1], [4.69, 14.84, 15.23], [6.35, 18.45, 15.34], [2.8, 13.45, 15.63], [1.89, 18.45, 15.71], [6.51, 13.29, 15.85], [0.28, 10.89, 15.92], [4.28, 17.13, 16.18], [3.22, 11.03, 17.11], [7.22, 17.27, 17.37], [0.99, 14.87, 17.44], [5.61, 9.71, 17.58], [4.7, 14.71, 17.66], [1.15, 9.71, 17.95], [2.82, 13.32, 18.06], [4.34, 10.48, 18.19], [0.58, 16.22, 18.28], [6.57, 13.38, 18.41], [4.91, 16.98, 18.53], [0.95, 11.99, 18.81], [1.86, 16.99, 18.9], [4.74, 11.83, 19.03], [3.47, 19.1, 19.1], [6.97, 15.67, 19.36], [0.53, 19.24, 20.3], [4.04, 15.78, 20.52], [2.83, 13.35, 20.63], [5.67, 17.93, 20.79], [6.57, 13.22, 20.84], [2.58, 17.95, 21.08], [0.95, 11.82, 21.2], [6.94, 18.7, 21.41], [3.19, 14.73, 21.44], [4.71, 11.92, 21.6], [6.38, 15.56, 21.67], [2.85, 10.47, 22.02], [1.86, 15.43, 22.0], [6.48, 10.31, 22.24], [0.33, 17.6, 22.26], [4.31, 14.25, 22.55], [3.18, 17.65, 23.35], [7.24, 14.29, 23.67], [0.95, 11.83, 23.67], [5.71, 16.62, 23.93], [4.64, 11.81, 24.1], [1.3, 16.22, 24.26], [2.79, 10.33, 24.38], [4.27, 17.15, 24.43], [0.59, 13.17, 24.51], [6.49, 10.44, 24.75], [5.05, 14.12, 24.86], [0.87, 18.23, 25.26], [1.83, 13.84, 25.25], [4.34, 18.38, 25.49], [3.55, 15.94, 25.24], [6.97, 12.66, 25.6], [0.41, 9.5, 48.52], [2.25, 7.24, 48.43], [2.29, 7.5, 46.02], [0.39, 9.42, 46.08], [0.4, 9.42, 43.46], [2.28, 7.48, 43.46], [2.28, 7.48, 40.84], [0.4, 9.42, 40.84], [0.4, 9.42, 38.22], [2.28, 7.48, 38.22], [2.28, 7.48, 35.6], [0.4, 9.42, 35.6], [0.4, 9.42, 32.98], [2.28, 7.48, 32.98], [2.27, 7.49, 30.42], [0.39, 9.46, 30.39], [0.51, 9.26, 27.77], [1.93, 7.34, 28.0], [0.41, 5.63, 48.52], [2.25, 3.36, 48.43], [2.29, 3.63, 46.02], [0.39, 5.55, 46.08], [0.4, 5.54, 43.46], [2.28, 3.61, 43.46], [2.28, 3.61, 40.84], [0.4, 5.54, 40.84], [0.4, 5.54, 38.22], [2.28, 3.61, 38.22], [2.28, 3.61, 35.6], [0.4, 5.54, 35.6], [0.4, 5.54, 32.98], [2.28, 3.61, 32.98], [2.24, 3.65, 30.43], [0.24, 5.39, 30.39], [0.19, 5.58, 27.8], [2.49, 3.53, 28.07], [0.41, 1.75, 48.52], [2.25, 18.85, 48.43], [2.29, 19.12, 46.02], [0.39, 1.68, 46.08], [0.4, 1.67, 43.46], [2.28, 19.1, 43.46], [2.28, 19.1, 40.84], [0.4, 1.67, 40.84], [0.4, 1.67, 38.22], [2.28, 19.1, 38.22], [2.28, 19.1, 35.6], [0.4, 1.67, 35.6], [0.4, 1.67, 32.98], [2.28, 19.1, 32.98], [2.41, 19.1, 30.36], [0.24, 1.77, 30.4], [0.54, 1.89, 27.83], [2.2, 0.08, 27.98], [0.41, 17.24, 48.52], [2.25, 14.98, 48.43], [2.29, 15.25, 46.02], [0.39, 17.17, 46.08], [0.4, 17.16, 43.46], [2.28, 15.23, 43.46], [2.28, 15.23, 40.84], [0.4, 17.16, 40.84], [0.4, 17.16, 38.22], [2.28, 15.23, 38.22], [2.28, 15.23, 35.6], [0.4, 17.16, 35.6], [0.4, 17.16, 32.98], [2.28, 15.23, 32.98], [2.31, 15.23, 30.34], [0.26, 17.24, 30.36], [0.59, 17.59, 27.72], [2.01, 15.54, 27.98], [0.41, 13.37, 48.52], [2.25, 11.11, 48.43], [2.29, 11.38, 46.02], [0.39, 13.29, 46.08], [0.4, 13.29, 43.46], [2.28, 11.35, 43.46], [2.28, 11.35, 40.84], [0.4, 13.29, 40.84], [0.4, 13.29, 38.22], [2.28, 11.35, 38.22], [2.28, 11.35, 35.6], [0.4, 13.29, 35.6], [0.4, 13.29, 32.98], [2.28, 11.35, 32.98], [2.29, 11.25, 30.33], [0.28, 13.38, 30.22], [0.45, 13.61, 27.69], [2.42, 11.07, 27.87], [4.16, 9.5, 48.52], [6.0, 7.24, 48.43], [6.04, 7.5, 46.02], [4.14, 9.42, 46.08], [4.15, 9.42, 43.46], [6.03, 7.48, 43.46], [6.03, 7.48, 40.84], [4.15, 9.42, 40.84], [4.15, 9.42, 38.22], [6.03, 7.48, 38.22], [6.03, 7.48, 35.6], [4.15, 9.42, 35.6], [4.15, 9.42, 32.98], [6.03, 7.48, 32.98], [6.02, 7.47, 30.42], [4.07, 9.32, 30.4], [4.24, 9.25, 27.82], [6.06, 7.35, 28.05], [4.16, 5.63, 48.52], [6.0, 3.36, 48.43], [6.04, 3.63, 46.02], [4.14, 5.55, 46.08], [4.15, 5.54, 43.46], [6.03, 3.61, 43.46], [6.03, 3.61, 40.84], [4.15, 5.54, 40.84], [4.15, 5.54, 38.22], [6.03, 3.61, 38.22], [6.03, 3.61, 35.6], [4.15, 5.54, 35.6], [4.15, 5.54, 32.98], [6.03, 3.61, 32.98], [6.0, 3.61, 30.44], [4.03, 5.58, 30.43], [3.92, 5.57, 27.87], [5.69, 3.86, 27.4], [4.16, 1.75, 48.52], [6.0, 18.85, 48.43], [6.04, 19.12, 46.02], [4.14, 1.68, 46.08], [4.15, 1.67, 43.46], [6.03, 19.1, 43.46], [6.03, 19.1, 40.84], [4.15, 1.67, 40.84], [4.15, 1.67, 38.22], [6.03, 19.1, 38.22], [6.03, 19.1, 35.6], [4.15, 1.67, 35.6], [4.15, 1.67, 32.98], [6.03, 19.1, 32.98], [6.1, 19.16, 30.3], [4.18, 1.59, 30.37], [4.15, 1.77, 27.79], [6.37, 19.4, 27.6], [4.16, 17.24, 48.52], [6.0, 14.98, 48.43], [6.04, 15.25, 46.02], [4.14, 17.17, 46.08], [4.15, 17.16, 43.46], [6.03, 15.23, 43.46], [6.03, 15.23, 40.84], [4.15, 17.16, 40.84], [4.15, 17.16, 38.22], [6.03, 15.23, 38.22], [6.03, 15.23, 35.6], [4.15, 17.16, 35.6], [4.15, 17.16, 32.98], [6.03, 15.23, 32.98], [6.09, 15.29, 30.3], [4.12, 17.08, 30.21], [4.1, 16.85, 27.63], [5.75, 14.94, 27.54], [4.16, 13.37, 48.52], [6.0, 11.11, 48.43], [6.04, 11.38, 46.02], [4.14, 13.29, 46.08], [4.15, 13.29, 43.46], [6.03, 11.35, 43.46], [6.03, 11.35, 40.84], [4.15, 13.29, 40.84], [4.15, 13.29, 38.22], [6.03, 11.35, 38.22], [6.03, 11.35, 35.6], [4.15, 13.29, 35.6], [4.15, 13.29, 32.98], [6.03, 11.35, 32.98], [6.13, 11.32, 30.32], [4.07, 13.18, 30.2], [4.16, 12.91, 27.88], [5.79, 11.04, 27.89]], "largest_force_eV_per_A": 0.114}, "notes_on_the_results": {"warnings": ["The joined cell has rearranged, moving an atom of O in La₂SiO₅ by 1.5 Å, and another search could end elsewhere."]}, "run_times": ["structure search with the learned potential PET-MAD and D3 (372 atoms): 1,307 s on 16 vCPUs (AMD EPYC).", "r²SCAN+rVV10 potentials and edges of a bulk crystal in our DFT code, 2 runs (2 to 32 atoms): 3 to 19 s each on 16 vCPUs (AMD EPYC, Intel Xeon).", "HSE06 band edges of a bulk crystal in our DFT code (32 atoms): 12 s on 60 vCPUs (AMD EPYC).", "HSE06 band edges of a bulk crystal in our DFT code (2 atoms): 4 s on 16 vCPUs (AMD EPYC).", "r²SCAN+rVV10 relaxation of a slab in our DFT code (372 atoms): 3,328 s on 60 vCPUs (Intel Xeon).", "r²SCAN+rVV10 single point of a slab in our DFT code (372 atoms): 712 s on 60 vCPUs (AMD EPYC).", "r²SCAN+rVV10 relaxation of a slab in our DFT code, 2 runs (180 to 192 atoms): 430 to 774 s each on 16 vCPUs (AMD EPYC, Intel Xeon).", "r²SCAN+rVV10 single point of a slab in our DFT code, 2 runs (180 to 192 atoms): 301 to 390 s each on 16 vCPUs (AMD EPYC, Intel Xeon)."]}